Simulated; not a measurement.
{"title": "Ordered monolayers of R–OH (R = phenyl) on bare rutile SnO₂(110)", "method": "Plane-wave PAW DFT in VASP 6.6.1, at 0 K with no vibrations. rev-vdW-DF2 relaxed the structures, and r²SCAN+rVV10, optB88-vdW and BEEF-vdW are single points on those. The three vdW-DFs use VASP's recommended PAW datasets at 500 eV, and r²SCAN+rVV10 harder ones at 600 eV. The single points have real-space projectors, a dipole correction and on a metal a finer mesh of k-points than the relaxations. Smearing is Gaussian, of 0.15 eV on a metal and otherwise 0.03, and energies are extrapolated to none. At each density, rigid molecules with extended chains were packed from random starts, the learned potential PET-MAD-S with D3 relaxed and varied the best of those, and DFT relaxed the lowest few. The free molecule is the lowest of up to four conformers, with its chain extended. A second search on the potential began from the lowest arrangements of the heads and their protons that it had found with ethyl tails.", "known_errors": "This kind of calculation missed our marks against measured monolayers, each of which was compared at its measured density, or else at the one with the lowest energy per molecule. For 33 layers the change of work function was off by 0.5 to 0.6 eV (69 to 87%, by the functional), mostly too negative, which is about as poor as guessing one value. Only 8 of those were measured from a clean face, and there rev-vdW-DF2 was off by 0.4 eV (56%). The tilts of 22 were off by 23° (109%), mostly too large. The thicknesses of 13 were off by 18%, and the densities of 18 by 19%, both mostly too small. The energies are unchecked. A second, harder search of 55 random layers found a packing over 0.1 eV lower for 3 of them, by up to 0.3 eV (16%). It moved their changes of work function, which depend strongly on the packing, by about 0.14 eV (12%) on average, and by up to 1.6 eV. Finer k-points moved 16 layers' energies by at most 0.02 eV (0.3% on average). The layer is a perfect crystal with at most three molecules in its cell, on a flat face. So small a cell can space the heads unevenly, which overstates a layer's crowding. A real layer has disordered chains, domains and pinholes, and may rebuild the face, as thiolates do on Cu, Ag and Au by binding adatoms. The search started from the stated form of the head, with acidic protons free to move, so another form may be lower. No barrier to forming the layer, or to its falling apart, was calculated. The energies leave out the entropy that a gas loses on binding, and any solvent, so they don't by themselves say which density forms. ", "face": {"name": "bare rutile SnO₂(110)", "made": "The slab was cut from the bulk crystal, with 4 trilayers, of which the lowest 2 are held. Its back is bare and relaxed. It keeps the lattice constants of r²SCAN+rVV10, and was relaxed again in each layer's own cell.", "caveat": "Binding on this face changes with the number of layers. On the bare slab, split water is bound about 0.1 eV (6%) more weakly than with five or six."}, "molecule": {"formula": "C₆H₆O", "smiles": "Oc1ccccc1", "R": "phenyl"}, "equation": "R–OH → RO* + H*", "notation": "* marks what is on the face, and a negative energy is downhill from the clean face and the gas. The H* is on one of the face's anions. A tilt is from the face's normal, and the thickness runs from the clean face's highest atom to each molecule's highest, both other than H, and is averaged over the cell's molecules. The change of work function is that of the vacuum level over the face, against that under the slab. It leaves out band bending.", "layers": [{"molecules_per_nm²": 4.66, "area_per_molecule_Å²": 21.5, "molecules_in_the_cell": 2, "k_points": "3×3", "energy_of_the_equation_per_molecule_eV": {"rev-vdW-DF2": -1.71, "r²SCAN+rVV10": -1.87, "optB88-vdW": -1.92, "BEEF-vdW": -1.19}, "energy_per_area_in_rev-vdW-DF2_eV_per_nm²": -8.0, "change_of_work_function_eV": {"rev-vdW-DF2": -2.54, "r²SCAN+rVV10": -2.28, "optB88-vdW": -2.52, "BEEF-vdW": -2.42}, "tilt_of_each_tail_degrees": [20, 19], "thickness_Å": 4.5, "each_molecule's_bonds_to_the_face_Å": ["O–Sn 2.13", "O–Sn 2.13"], "packings_relaxed_with_the_potential": 329, "DFT's_other_packings_above_it_eV_per_molecule": [0.0, 0.11], "doubts": ["Some of these results are doubtful; see the notes after them."], "notes_on_the_results": {"doubts": ["The layer closes the slab's gap, so electrons pass between the molecules and the slab. These functionals' gaps are too small, so the change of work function may be far off: for a thiol on SnO₂ that transfer made about 1 eV (40%) of it."]}}, {"molecules_per_nm²": 3.11, "area_per_molecule_Å²": 32.2, "molecules_in_the_cell": 2, "k_points": "2×3", "energy_of_the_equation_per_molecule_eV": {"rev-vdW-DF2": -2.0, "r²SCAN+rVV10": -2.26, "optB88-vdW": -2.19, "BEEF-vdW": -1.52}, "energy_per_area_in_rev-vdW-DF2_eV_per_nm²": -6.2, "change_of_work_function_eV": {"rev-vdW-DF2": -1.24, "r²SCAN+rVV10": -1.27, "optB88-vdW": -1.25, "BEEF-vdW": -1.18}, "tilt_of_each_tail_degrees": [60, 27], "thickness_Å": 3.4, "each_molecule's_bonds_to_the_face_Å": ["O–Sn 2.09", "O–Sn 2.11"], "packings_relaxed_with_the_potential": 329, "DFT's_other_packings_above_it_eV_per_molecule": [0.01, 0.1]}, {"molecules_per_nm²": 2.33, "area_per_molecule_Å²": 42.9, "molecules_in_the_cell": 1, "k_points": "3×3", "energy_of_the_equation_per_molecule_eV": {"rev-vdW-DF2": -2.21, "r²SCAN+rVV10": -2.55, "optB88-vdW": -2.41, "BEEF-vdW": -1.68}, "energy_per_area_in_rev-vdW-DF2_eV_per_nm²": -5.2, "change_of_work_function_eV": {"rev-vdW-DF2": -1.38, "r²SCAN+rVV10": -1.41, "optB88-vdW": -1.39, "BEEF-vdW": -1.34}, "tilt_of_each_tail_degrees": [62], "thickness_Å": 2.6, "each_molecule's_bonds_to_the_face_Å": ["O–Sn 2.11"], "packings_relaxed_with_the_potential": 164, "DFT's_other_packings_above_it_eV_per_molecule": [0.02, 0.08]}], "between_the_densities": {"molecules_per_nm²_with_the_lowest_energy_per_molecule": {"rev-vdW-DF2": 2.33, "r²SCAN+rVV10": 2.33, "optB88-vdW": 2.33, "BEEF-vdW": 2.33}, "one_density_is_within_0.05_eV_of_the_lowest_in_every_method": true, "energy_of_each_added_molecule_eV": {"from 2.33 to 3.11 per nm²": {"rev-vdW-DF2": -1.3, "r²SCAN+rVV10": -1.4, "optB88-vdW": -1.5, "BEEF-vdW": -1.0}, "from 3.11 to 4.66 per nm²": {"rev-vdW-DF2": -1.1, "r²SCAN+rVV10": -1.1, "optB88-vdW": -1.4, "BEEF-vdW": -0.5}}, "note": "An added molecule's energy is a small difference between two layers, which magnifies their errors several times."}, "structure_of_one_layer": {"molecules_per_nm²": 4.66, "cell_Å": [[-6.466, 3.666, 0.0], [-5.242, -3.666, 0.0], [0.0, 0.0, 36.0]], "atoms_Å": ["O -4.55 0.92 1.00 held", "Sn -2.62 -1.83 2.57 held", "Sn -3.24 1.83 2.16 held", "O -2.03 0.10 2.29 held", "O -9.69 -0.11 2.29 held", "O -4.55 0.92 3.62 held", "O -2.62 -1.83 4.56 held", "Sn -4.55 0.92 5.63 held", "Sn -1.31 -0.92 5.90 held", "O -9.23 -0.76 5.74 held", "O -2.48 0.76 5.75 held", "O -2.62 -1.83 7.17 held", "O -4.58 0.96 7.81", "Sn -2.65 -1.80 9.24", "Sn -3.25 1.86 9.13", "O -2.07 0.17 9.15", "O -9.67 -0.12 9.30", "O -4.51 0.86 10.50", "O -9.23 2.03 11.31", "Sn -4.60 0.99 12.57", "Sn -1.36 -0.85 12.61", "O -9.28 -0.69 12.38", "O -2.54 0.83 12.89", "O -2.58 -1.90 13.98", "O -7.17 -0.92 1.00 held", "Sn -0.00 -0.00 2.57 held", "Sn -5.86 -0.00 2.16 held", "O -4.65 -1.73 2.29 held", "O -7.06 1.73 2.29 held", "O -7.17 -0.92 3.62 held", "O -0.00 0.00 4.56 held", "Sn -7.17 -0.92 5.63 held", "Sn -3.93 -2.75 5.90 held", "O -6.61 1.08 5.74 held", "O -5.10 -1.08 5.75 held", "O -0.00 -0.00 7.17 held", "O -7.20 -0.87 7.81", "Sn -0.03 0.03 9.24", "Sn -5.87 0.02 9.13", "O -4.70 -1.66 9.15", "O -7.05 1.71 9.30", "O -7.13 -0.97 10.50", "O -6.61 3.86 11.31", "Sn -7.22 -0.84 12.57", "Sn -3.98 -2.68 12.61", "O -6.66 1.14 12.38", "O -5.16 -1.00 12.89", "O 0.04 -0.07 13.98", "O -7.61 -0.25 14.58", "C -7.42 -0.75 15.83", "C -6.38 -1.64 16.14", "C -6.20 -2.05 17.45", "C -7.04 -1.60 18.47", "C -8.09 -0.73 18.16", "C -8.29 -0.31 16.85", "H -5.72 -1.99 15.34", "H -5.38 -2.74 17.68", "H -6.89 -1.94 19.50", "H -8.76 -0.38 18.95", "H -9.11 0.37 16.60", "O -4.99 1.58 14.58", "C -4.81 1.10 15.83", "C -3.77 0.21 16.15", "C -3.60 -0.20 17.47", "C -4.45 0.26 18.48", "C -5.49 1.14 18.16", "C -5.68 1.55 16.85", "H -3.11 -0.15 15.37", "H -2.78 -0.88 17.71", "H -4.30 -0.06 19.51", "H -6.17 1.49 18.94", "H -6.50 2.22 16.58", "H -2.03 -2.69 14.37", "H 0.59 -0.86 14.37"]}, "run_times": ["rev-vdW-DF2 relaxation of a molecule in VASP, with the learned potential PET-MAD-S choosing the steps (13 atoms): 161 s on 32 vCPUs (AMD EPYC).", "single points of a molecule in VASP, in rev-vdW-DF2, optB88-vdW, BEEF-vdW (13 atoms): 359 s on 32 vCPUs (AMD EPYC).", "single points of a molecule in VASP, in r²SCAN+rVV10 (13 atoms): 249 s on 32 vCPUs (AMD EPYC).", "search over packings with the learned potential PET-MAD-S and D3, 12 runs (66 to 98 atoms): 368 to 1,077 s each on 32 vCPUs (AMD EPYC, Intel Xeon).", "rev-vdW-DF2 relaxation in VASP, with the learned potential PET-MAD-S choosing the steps, 12 runs (61 to 98 atoms): 458 to 1,849 s each on 32 vCPUs (AMD EPYC, Intel Xeon).", "rev-vdW-DF2 relaxation in VASP, with the learned potential PET-MAD-S choosing the steps, 4 runs (48 atoms): 499 to 1,451 s each on 16 vCPUs (AMD EPYC, Intel Xeon).", "single points in VASP, in rev-vdW-DF2, optB88-vdW, BEEF-vdW, 4 runs (61 to 98 atoms): 621 to 1,504 s each on 32 vCPUs (AMD EPYC, Intel Xeon).", "single points in VASP, in r²SCAN+rVV10, 5 runs (48 to 98 atoms): 963 to 1,860 s each on 32 vCPUs (AMD EPYC, Intel Xeon).", "single points in VASP, in rev-vdW-DF2, with spin, 3 runs (61 to 98 atoms): 457 to 550 s each on 32 vCPUs (AMD EPYC, Intel Xeon).", "single points in VASP, in rev-vdW-DF2, optB88-vdW, BEEF-vdW (48 atoms): 1,096 s on 16 vCPUs (Intel Xeon).", "search over packings with the learned potential PET-MAD-S and D3, 6 runs (57 to 61 atoms): 249 to 373 s each on 16 vCPUs (AMD EPYC, Intel Xeon)."]}